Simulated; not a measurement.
{"series": "Pairs of N on a site of O with a defect on a site of Zr in monoclinic ZrO2, at the charge +3", "what_changes": "the partner", "about": "These values are gathered from the members' own records, and the series may have further members that aren't given here. A pair of members is compared in the methods that have both. The methods disagree on it if two put it in opposite orders, each by more than any stated margin, and it's otherwise too close to tell if one is within that margin. Signs are counted likewise. A percentage is null where the mean size is within the margin. Agreement between methods doesn't show that they're right.", "quantities": [{"quantity": "the relaxation volume with the Fermi level tied to the conduction band's edge, in Å³", "methods_and_checks": ["Plane-wave PAW DFT, from supercells' stresses, with each method on its own lattice. Against measurements, and as a share of their mean size, HSE06 missed the volumes of 12 dopants in Si, Ge, GaAs and diamond by 20% on average, the pressure shifts of 16 levels in Si, Ge, GaAs and InP by 19%, and the traceless dipoles of 6 defects in Si and diamond by 26%, with every clear sign right. Most of those levels' shifts are largely the band's own. No other host was checked, and so no oxide or nitride."], "members": [{"member": "Al on a site of Zr", "HSE06": 0.6, "DD-r²SCAN": 0.0, "r²SCAN": 0.1}, {"member": "Ca on a site of Zr", "HSE06": 15.1, "DD-r²SCAN": 18.5, "r²SCAN": 18.1}, {"member": "Ga on a site of Zr", "HSE06": 4.4, "DD-r²SCAN": 4.6, "r²SCAN": 4.8}, {"member": "Ge on a site of Zr", "HSE06": 0.8, "DD-r²SCAN": 0.7, "r²SCAN": 1.0}, {"member": "La on a site of Zr", "HSE06": 18.3, "DD-r²SCAN": 21.7, "r²SCAN": 21.7}, {"member": "Si on a site of Zr", "HSE06": -3.3, "DD-r²SCAN": -3.3, "r²SCAN": -3.3}, {"member": "Sr on a site of Zr", "HSE06": 12.5, "DD-r²SCAN": 14.2, "r²SCAN": 14.1}, {"member": "Ta on a site of Zr", "note": "In the search this pair lay above its separated parts at every Fermi level, so it isn't bound, and would last only while they can't move.", "HSE06": -1.4, "DD-r²SCAN": -0.4, "r²SCAN": -0.5}, {"member": "Ti on a site of Zr", "HSE06": -1.4, "DD-r²SCAN": -1.0, "r²SCAN": -1.0}, {"member": "Y on a site of Zr", "HSE06": 10.5, "DD-r²SCAN": 13.8, "r²SCAN": 13.7}], "agreement": {"margin": 0.7, "all methods": {"on_each_member's_sign": {"agree": 7, "disagree": 0, "too_close_to_tell": 3}, "on_each_pair's_order": {"agree": 41, "disagree": 0, "too_close_to_tell": 4}}, "DD-r²SCAN against HSE06": {"on_each_member's_sign": {"agree": 7, "disagree": 0, "too_close_to_tell": 3}, "on_each_pair's_order": {"agree": 41, "disagree": 0, "too_close_to_tell": 4}, "mean_difference": 1.27, "mean_absolute_difference_as_percent_of_the_mean_size": 20.6, "mean_absolute_difference_in_changes_between_members_as_percent_of_their_mean_size": 19.9}, "r²SCAN against HSE06": {"on_each_member's_sign": {"agree": 8, "disagree": 0, "too_close_to_tell": 2}, "on_each_pair's_order": {"agree": 41, "disagree": 0, "too_close_to_tell": 4}, "mean_difference": 1.26, "mean_absolute_difference_as_percent_of_the_mean_size": 19.9, "mean_absolute_difference_in_changes_between_members_as_percent_of_their_mean_size": 18.3}}}]}